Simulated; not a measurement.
{"series": "Adsorption of CO on layered materials", "what_changes": "the material", "about": "These values are gathered from the members' own records, and the series may have further members that aren't given here. A pair of members is compared in the methods that have both. The methods disagree on it if two put it in opposite orders, each by more than any stated margin, and it's otherwise too close to tell if one is within that margin. Signs are counted likewise. A percentage is null where the mean size is within the margin. Agreement between methods doesn't show that they're right.", "quantities": [{"quantity": "adsorption energy, in eV", "methods_and_checks": ["Plane-wave PAW DFT, with one adsorbate in a periodic slab's cell. A learned potential proposed the poses, r²SCAN+rVV10 relaxed the best, and the other functionals took its lowest structure, which they relaxed again on metals and left as it was elsewhere, so another form may be lower in them. Each value is for the lowest structure found in which the adsorbate stays whole, counted from the clean slab and the free adsorbate, and is negative for binding. A member that reacted in every start, or in effect in its lowest structure, is missing. Reactions weren't searched for and no barrier was calculated, so a member with no remark on a lower product may be only metastable too. Members can also differ in their cell, as each one's coverage shows, and unlike surfaces in their slab's thickness and in how fully they're ended."], "members": [{"member": "a free sheet of graphene", "note": "0.8 per nm²; no bond to the surface", "r²SCAN+rVV10": -0.13, "rev-vdW-DF2": -0.12, "RPBE-D3": -0.13}, {"member": "graphite(0001)", "note": "0.8 per nm²; no bond to the surface", "r²SCAN+rVV10": -0.14, "rev-vdW-DF2": -0.13, "RPBE-D3": -0.14}, {"member": "a free monolayer of h-BN", "note": "0.7 per nm²; no bond to the surface; its class is unchecked against measurements", "r²SCAN+rVV10": -0.12, "rev-vdW-DF2": -0.11, "RPBE-D3": -0.12, "HSE06-D3": -0.13, "ωB97M-V": -0.13}, {"member": "a free monolayer of MoS₂", "note": "0.7 per nm²; no bond to the surface; its class is unchecked against measurements", "r²SCAN+rVV10": -0.1, "rev-vdW-DF2": -0.1, "RPBE-D3": -0.13, "HSE06-D3": -0.16, "ωB97M-V": -0.12}, {"member": "a free monolayer of MoSe₂", "note": "0.7 per nm²; no bond to the surface; its class is unchecked against measurements", "r²SCAN+rVV10": -0.11, "rev-vdW-DF2": -0.1, "RPBE-D3": -0.14, "HSE06-D3": -0.17, "ωB97M-V": -0.12}, {"member": "a free monolayer of WS₂", "note": "0.7 per nm²; no bond to the surface; its class is unchecked against measurements", "r²SCAN+rVV10": -0.1, "rev-vdW-DF2": -0.1, "RPBE-D3": -0.14, "HSE06-D3": -0.17, "ωB97M-V": -0.12}, {"member": "a free monolayer of WSe₂", "note": "0.7 per nm²; no bond to the surface; its class is unchecked against measurements", "r²SCAN+rVV10": -0.11, "rev-vdW-DF2": -0.1, "RPBE-D3": -0.14, "HSE06-D3": -0.18, "ωB97M-V": -0.12}], "agreement": {"margin": 0.05, "all methods": {"on_each_member's_sign": {"agree": 7, "disagree": 0}, "on_each_pair's_order": {"agree": 0, "disagree": 0, "too_close_to_tell": 21}}, "rev-vdW-DF2 against r²SCAN+rVV10": {"on_each_member's_sign": {"agree": 7, "disagree": 0}, "on_each_pair's_order": {"agree": 0, "disagree": 0, "too_close_to_tell": 21}, "mean_difference": 0.00714, "mean_absolute_difference_as_percent_of_the_mean_size": 6.2, "mean_absolute_difference_in_changes_between_members_as_percent_of_their_mean_size": null}, "RPBE-D3 against r²SCAN+rVV10": {"on_each_member's_sign": {"agree": 7, "disagree": 0}, "on_each_pair's_order": {"agree": 0, "disagree": 0, "too_close_to_tell": 21}, "mean_difference": -0.0186, "mean_absolute_difference_as_percent_of_the_mean_size": 16.0, "mean_absolute_difference_in_changes_between_members_as_percent_of_their_mean_size": null}, "HSE06-D3 against r²SCAN+rVV10": {"on_each_member's_sign": {"agree": 5, "disagree": 0}, "on_each_pair's_order": {"agree": 0, "disagree": 0, "too_close_to_tell": 10}, "mean_difference": -0.054, "mean_absolute_difference_as_percent_of_the_mean_size": 50.0, "mean_absolute_difference_in_changes_between_members_as_percent_of_their_mean_size": null}, "ωB97M-V against r²SCAN+rVV10": {"on_each_member's_sign": {"agree": 5, "disagree": 0}, "on_each_pair's_order": {"agree": 0, "disagree": 0, "too_close_to_tell": 10}, "mean_difference": -0.014, "mean_absolute_difference_as_percent_of_the_mean_size": 13.0, "mean_absolute_difference_in_changes_between_members_as_percent_of_their_mean_size": null}}}]}